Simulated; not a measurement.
{"series": "The size of W on a site of Hf in crystals with a gap, at the charge +1", "what_changes": "the host", "about": "These values are gathered from the members' own records, and the series may have further members that aren't given here. A pair of members is compared in the methods that have both. The methods disagree on it if two put it in opposite orders, each by more than any stated margin, and it's otherwise too close to tell if one is within that margin. Signs are counted likewise. A percentage is null where the mean size is within the margin. Agreement between methods doesn't show that they're right.", "quantities": [{"quantity": "the relaxation volume with the Fermi level tied to the conduction band's edge, in Å³", "methods_and_checks": ["Plane-wave PAW DFT, from supercells' stresses, with each method on its own lattice. Against measurements, and as a share of their mean size, HSE06 missed the volumes of 12 dopants in Si, Ge, GaAs and diamond by 20% on average, the pressure shifts of 16 levels in Si, Ge, GaAs and InP by 19%, and the traceless dipoles of 6 defects in Si and diamond by 26%, with every clear sign right. Most of those levels' shifts are largely the band's own. No other host was checked, and so no oxide or nitride."], "members": [{"member": "monoclinic HfO2", "HSE06": -4.4, "DD-r²SCAN": -3.8, "r²SCAN": -3.7}, {"member": "polar Hf0.5Zr0.5O2 with its cations ordered", "HSE06": -2.8, "DD-r²SCAN": -2.3, "r²SCAN": -2.1}, {"member": "polar orthorhombic HfO2", "HSE06": -3.1, "DD-r²SCAN": -2.7, "r²SCAN": -2.4}], "agreement": {"margin": 0.7, "all methods": {"on_each_member's_sign": {"agree": 3, "disagree": 0}, "on_each_pair's_order": {"agree": 2, "disagree": 0, "too_close_to_tell": 1}}, "DD-r²SCAN against HSE06": {"on_each_member's_sign": {"agree": 3, "disagree": 0}, "on_each_pair's_order": {"agree": 2, "disagree": 0, "too_close_to_tell": 1}, "mean_difference": 0.5, "mean_absolute_difference_as_percent_of_the_mean_size": 14.6, "mean_absolute_difference_in_changes_between_members_as_percent_of_their_mean_size": 12.5}, "r²SCAN against HSE06": {"on_each_member's_sign": {"agree": 3, "disagree": 0}, "on_each_pair's_order": {"agree": 2, "disagree": 0, "too_close_to_tell": 1}, "mean_difference": 0.7, "mean_absolute_difference_as_percent_of_the_mean_size": 20.4, "mean_absolute_difference_in_changes_between_members_as_percent_of_their_mean_size": 0.0}}}]}